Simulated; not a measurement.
{"formula": "Ti5AlSb3", "space_group": "P6_3/mcm", "property": "orbital make-up of the electronic states", "method": {"name": "r²SCAN, with Löwdin's projections of the states", "program": "our DFT code", "known_error": "In our tests on 61 crystals, our DFT code and VASP agreed within 0.05 eV on a centre and 1 point on a share nine times in ten, but another choice of orbitals often changes a share by 10 to 60% of itself, and typically moves a centre by 0.1 eV, or by 0.3 for an early metal's d and 0.7 for a metal's p."}, "notes": ["Our DFT code projects the states on free atoms' orbitals, made orthogonal by Löwdin's method, and our own script averages over energy, so counts and shares are approximate.", "A shell's centre is the mean energy of the middle 80% of its filled states, over all its element's atoms, and its marks are the means around their 10% and 90% points. Its count includes its share of the bonds, so a formally empty shell has one too.", "Energies are from the Fermi level, and states are counted down to −17 eV. A shell may have gaps between its marks, so its centre is a mean and needn't be a level. Weight in a distant band can pull a mark far out, and the centre too.", "Densities of states are of both spins, and are converged to about 5%, except beside narrow peaks and in dips. Those at the Fermi level are averaged over about 0.1 eV, so beside a steep edge they take in its tail.", "The rest of the states lies in shells that aren't named, such as most elements' outer s, or in no orbital, as between the atoms. Most metals' empty p shells aren't projected on, so their neighbours' counts and shares take in part of that weight.", "These states are calculated without spin–orbit coupling, which would split Sb 5p."], "values": {"filled_shells": {"Ti 3d": {"electrons_per_atom": 3.1, "centre_eV": -1.77, "lower_mark_eV": -4.9, "upper_mark_eV": -0.4}, "Al 3p": {"electrons_per_atom": 2.3, "centre_eV": -3.35, "lower_mark_eV": null, "upper_mark_eV": -0.8}, "Sb 5s": {"electrons_per_atom": 1.5, "centre_eV": -10.56, "lower_mark_eV": -11.7, "upper_mark_eV": -7.1}, "Sb 5p": {"electrons_per_atom": 3.6, "centre_eV": -4.07, "lower_mark_eV": -6.2, "upper_mark_eV": -2.2}}, "states_at_the_fermi_level_per_eV_per_atom": 0.59, "mean_states_per_eV_per_atom_in_ranges_from_the_fermi_level": {"−1.5 to 0 eV": 0.77, "−0.3 to 0 eV": 0.53, "0 to 0.3 eV": 0.6, "0 to 1.5 eV": 1.0}, "shares_at_the_fermi_level_percent": {"Ti 3d": 86, "Sb 5p": 4, "Al 3p": 2, "the rest": 7}, "states_at_the_fermi_level_per_eV_per_atom_of_its_element": {"Ti 3d": 0.91, "Al 3p": 0.11, "Sb 5s": 0.009, "Sb 5p": 0.078}}, "structure": {"cell": {"a": 8.22, "c": 5.507}, "sites": [["Ti", "4d", "1/3", "2/3", 0], ["Ti", "6g", 0.2723, 0, 0.25], ["Al", "2b", 0, 0, 0], ["Sb", "6g", 0.6139, 0, 0.25]], "relaxed_in": "r²SCAN", "starting_structure": "a guess, made by putting other elements into another crystal's structure, and relaxing or resizing it with learned potentials"}, "ground_state": {"method": "r²SCAN", "program": "our DFT code", "energy_above_hull_meV_per_atom": 0, "magnetic_order": "none"}, "notes_on_the_results": {"notes": ["Part of Al 3p lies far down, among the s bands, which pull its lower mark down to −8.2 eV, so that isn't given as a value.", "Within 1.5 eV of the Fermi level the density of states, per eV and atom and averaged over about 0.1 eV, is highest (1.52) at +1.05 eV. Within 1.5 eV of the Fermi level it is lowest (0.44) at +0.35 eV."]}, "run_times": {"this_property": ["Our DFT code, r²SCAN single point with density of states (18 atoms, 175 k-points, 972-point k-mesh for the density of states): 35 s on 16 vCPUs (AMD EPYC)."]}}